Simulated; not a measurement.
{"formula": "YCoB4", "space_group": "I4/mmm", "property": "magnetic ground state among collinear orders", "method": {"name": "r²SCAN", "program": "dft", "known_error": "On metals of V to Ni other than oxides and halides in our tests, it told rightly whether a magnet has a net moment or is an antiferromagnet in 82 of 96, made strong magnets' net moments 14% too large on average, and gave moments to 13 of 22 that have no magnetic order. Its competing phases and elements may have used any of our builds. Put on one zero, their energies agreed within 0.13 meV per atom in nine of ten, but about one magnetic run in fifty ended in another state."}, "notes": ["This is the lowest state found from 12 collinear starts."], "structure": {"cell": {"a": 7.52, "c": 8.431}, "sites": [["Y", "4d", 0, 0.5, 0.25], ["Y", "4e", 0, 0, 0.2921], ["Co", "8i", 0.2261, 0, 0], ["B", "16l", 0.223, 0.3879, 0], ["B", "16m", 0.2298, 0.2298, 0.1505]], "relaxed_in": "r²SCAN", "starting_structure": "a guess, made by putting other elements into another crystal's structure, and relaxing or resizing it with learned potentials"}, "values": {"magnetic_order": "none", "kind_of_order_is_decided_in_this_method": true, "net_moment_μB_per_formula_unit": 0.0}, "ground_state": {"method": "r²SCAN", "program": "dft", "energy_above_hull_meV_per_atom": 0}}